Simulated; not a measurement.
{"property": "nucleation of a metal on a surface: a small cluster, flat against heaped", "metal": "Pt", "atoms": 5, "substrate": "bare ZrN(100)", "series": ["Pt clusters on bare ZrN(100), by the number of atoms", "Clusters of 5 atoms on bare ZrN(100), by the metal", "Clusters of 5 Pt atoms, by the substrate"], "slab": "The slab was cut from the bulk crystal, with 4 atomic layers. The lowest 2 are held at the bulk's places. Its cell has 104 atoms. ", "method": "Plane-wave PAW DFT, with a dipole correction, a 3×3 k-mesh and 0.15 eV of Gaussian smearing, from which the energies are extrapolated to none. r²SCAN+rVV10 (cutoff 570 eV) chose the structures. RPBE (510 eV) and PBEsol (510 eV) relaxed those again wherever they give a value, with no wider search. All are on r²SCAN+rVV10's lattice. In the DFT code each final energy had a search for lower electronic states with collinear spins, which doesn't try every magnetic order. There is no spin–orbit, zero-point or thermal term, and no vibrations were calculated. The free atom is in each method's lowest state, which needn't be the real atom's.", "search": "The learned potentials PET-MAD-S v1.6.0 and PET-OMat-S v1.0.0 (with D3) and a third one relaxed 530 random, grown and altered starts, and any that split or came within 4.3 Å of its periodic image was dropped. r²SCAN+rVV10 at 450 eV on a 2×2 k-mesh shifted off Γ began to relax 24 of their low structures, and went on with 8, of which 3 had the full settings. A potential also chose some of the relaxations' steps, but every structure here ends on DFT's own forces (at most 0.06 eV/Å, or 0.08 in the other relaxed methods).", "definitions": "A cluster is heaped if an atom sits on top of others, or stands over 1.2 Å above one and clearly further from the slab, so an upright one counts. Any other is called flat, and can be tilted, puckered or even three-dimensional. Either may be a saddle. One under which a bond of the slab has parted counts apart, as reacted. Reactions, alloying and defects weren't searched for. But for their difference, the energies are of the lower of flat and heaped, and a positive binding is a gain.", "known_errors": "This method missed our own marks against measurements. In r²SCAN+rVV10, dimers' binding on metals had a median error of 47% (0.09 eV; always guessing the measured median gives 34%), too strong in 6 of 14, with the right sign in 10 of 11 changes over 0.1 eV. Lone atoms' binding, nearly all on metals, had a median error of 26% (0.53 eV; always guessing the measured median gives 15%), too strong in 21 of 26, with the right sign in 48 of 62 changes over 0.1 eV. Whether the flat cluster of six is the lower gave the observed wetting in 50 of 59 pairs, and wrongly said 'wets' in 9 and 'does not wet' in 0, while guessing that metals alone are wetted gets 50. No nitride, silica or passivated face was among these. A search of twice the effort from another seed, on 25 random pairs of this sort, ended over 0.1 eV lower for 8 of 129 structures and as much higher for 1 (by at most 1.2 eV, or 11% of that one's binding against free atoms). It found 6 forms that the first hadn't, and missed 3. With a denser mesh (and a metal one layer thicker) or a wider sheet, the binding per atom of 12 clusters of four against free atoms moved by at most 0.09 eV (2%). Heaped less flat moved by at most 0.11 eV (10% of its mean size), but for one case whose new search missed the lowest heap, by 2.0 eV.", "doubts": ["Some of these results are doubtful; see the notes after them."], "energies_eV": {"heaped less flat, for the whole cluster (positive if flat is lower)": {"r²SCAN+rVV10": 0.64, "RPBE": 0.96, "PBEsol": -0.52}, "binding per atom, against lone adatoms": {"r²SCAN+rVV10": 0.42, "RPBE": 0.27, "PBEsol": 0.61}, "binding of the last atom, against a lone adatom": {"r²SCAN+rVV10": 0.53, "RPBE": 0.27, "PBEsol": 0.78}, "energy per atom over the bulk metal": {"r²SCAN+rVV10": 0.38, "RPBE": 0.18, "PBEsol": 0.61}, "binding per atom, against free atoms": {"r²SCAN+rVV10": 5.73, "RPBE": 4.65, "PBEsol": 5.81}, "binding against two clusters, of 3 and 2 atoms": {"r²SCAN+rVV10": 0.94, "RPBE": 0.68, "PBEsol": 1.28}}, "agreement_on_the_sign": {"heaped less flat, for the whole cluster (positive if flat is lower)": "the methods disagree", "binding per atom, against lone adatoms": "all 3 methods agree"}, "structures_in_r²SCAN+rVV10": {"surface_cell_ang": [[11.67, 0.0], [0.0, 11.67]], "flat": {"shape": "planar", "raised_atoms": 0, "distances_between_neighbours_ang": [2.57, 2.58, 2.66, 2.66, 2.71], "each_atom's_nearest_in_the_slab_ang": ["Zr 2.67, Zr 2.71, N 2.82", "Zr 2.65, Zr 2.73, N 2.93", "Zr 2.66, Zr 2.72, N 2.91", "Zr 2.67, Zr 2.72, N 2.83", "Zr 2.60, N 2.87"], "heights_over_the_clean_slab's_highest_atom_but_H_ang": [2.22, 2.32, 2.31, 2.22, 2.38], "largest_move_of_a_slab_atom_but_H_ang": 0.31, "bader_charge_e": -3.49, "atoms'_Hirshfeld_moments_muB": [0.1, 0.1, 0.1, 0.1, 0.3], "moment_of_the_cell_muB": 0.1, "work_function_eV": 4.15, "binding_within_the_cluster_lifted_off_and_frozen_eV": 11.89, "binding_of_that_frozen_cluster_to_the_slab_eV": 16.77, "distance_to_its_periodic_image_ang": 5.6, "atoms_from_its_middle_ang": ["Pt 2.82 2.14 -0.07", "Pt 1.39 0.00 0.03", "Pt -1.28 -0.52 0.02", "Pt -3.42 0.90 -0.07", "Pt 0.49 -2.51 0.09"], "nearest_slab_atoms_ang": ["Zr 0.77 -3.78 -2.16", "Zr 2.47 -1.10 -2.13", "Zr -1.84 -1.97 -2.13", "Zr -4.57 -0.19 -2.21", "Zr 4.32 1.59 -2.22", "Zr 1.69 3.34 -2.22", "Zr -2.82 2.44 -2.23", "Zr -0.12 0.66 -2.15", "N 2.08 1.10 -2.59", "N -2.33 0.21 -2.59", "N 0.32 -1.53 -2.60", "N -5.14 2.08 -2.39", "N 3.94 3.90 -2.40"]}, "heaped": {"shape": "three-dimensional", "raised_atoms": 1, "distances_between_neighbours_ang": [2.61, 2.61, 2.61, 2.61, 2.94, 2.94, 2.94, 2.94], "each_atom's_nearest_in_the_slab_ang": ["N 2.09", "N 2.09", "Zr 3.42", "N 2.09", "N 2.09"], "heights_over_the_clean_slab's_highest_atom_but_H_ang": [1.82, 1.82, 3.39, 1.82, 1.82], "largest_move_of_a_slab_atom_but_H_ang": 0.26, "bader_charge_e": -2.74, "atoms'_Hirshfeld_moments_muB": [0.1, 0.1, 0.2, 0.1, 0.1], "moment_of_the_cell_muB": 0.6, "work_function_eV": 4.28, "binding_within_the_cluster_lifted_off_and_frozen_eV": 13.6, "binding_of_that_frozen_cluster_to_the_slab_eV": 14.42, "distance_to_its_periodic_image_ang": 7.6, "atoms_from_its_middle_ang": ["Pt 0.40 -2.04 -0.31", "Pt 2.04 0.40 -0.31", "Pt 0.00 0.00 1.26", "Pt -0.40 2.04 -0.31", "Pt -2.04 -0.40 -0.31"], "nearest_slab_atoms_ang": ["N 0.46 -2.29 -2.39", "N 2.29 0.46 -2.39", "N -0.46 2.29 -2.39", "N -2.29 -0.46 -2.39", "Zr 0.00 0.00 -2.17", "Zr -1.81 -2.72 -2.10", "Zr 2.72 -1.81 -2.10", "Zr 1.81 2.72 -2.10", "Zr -2.72 1.81 -2.10", "Zr -4.48 -0.90 -2.16", "Zr -0.90 4.48 -2.16", "Zr 0.90 -4.48 -2.16", "Zr 4.48 0.90 -2.16"]}}, "lone_adatom": {"binding_against_the_free_atom_eV": {"r²SCAN+rVV10": 5.31, "RPBE": 4.38, "PBEsol": 5.2}, "in_r²SCAN+rVV10": {"each_atom's_nearest_in_the_slab_ang": ["Zr 2.62, Zr 2.63, N 2.94, N 2.94"], "heights_over_the_clean_slab's_highest_atom_but_H_ang": [2.18], "largest_move_of_a_slab_atom_but_H_ang": 0.23, "bader_charge_e": -1.06, "atoms'_Hirshfeld_moments_muB": [0.0], "moment_of_the_cell_muB": 0.0, "work_function_eV": 2.98}}, "free_atom's_unpaired_electrons": {"r²SCAN+rVV10": 2.0, "RPBE": 2.0, "PBEsol": 2.0}, "bulk_metal_cohesive_energy_eV": {"r²SCAN+rVV10": 6.11, "RPBE": 4.83, "PBEsol": 6.41}, "clean_slab_in_r²SCAN+rVV10": {"work_function_eV": 2.29}, "other_runs": "Those of the lone adatom, the clean slab and the other references are in this pair's record of two atoms, and each smaller cluster's in its own.", "notes_on_the_results": {"doubts": ["With 5 Pt a learned potential gave a lower structure that came too near its periodic image, such as an endless chain, so a larger cell may hold a lower and longer shape.", "The program questioned the state or energy of the heaped cluster of 4 in RPBE (density_in_vacuum) and the free atom in PBEsol (fractionally_occupied_shell)."]}, "run_times": ["relaxations with a learned potential, and not DFT, 5 runs (109 atoms): 1 to 14 s each on one shared H100.", "search for a cluster's structures on the learned potential PET-MAD-S v1.6.0 (109 atoms): 615 s on 8 vCPUs (AMD EPYC).", "search for a cluster's structures on the learned potential PET-OMat-S v1.0.0 (109 atoms): 454 s on 8 vCPUs (Intel Xeon).", "r²SCAN+rVV10 points of a first look at a cluster, in the DFT code, 12 runs (109 atoms): 171 to 486 s each on 8 vCPUs (AMD EPYC, AMD EPYC 9755, Intel Xeon).", "r²SCAN+rVV10 points of a first look at a cluster (first steps chosen on PET-MAD-S v1.6.0, corrected to them), in the DFT code, 6 runs (109 atoms): 126 to 607 s each on 8 vCPUs (AMD EPYC, AMD EPYC 9755, Intel Xeon).", "r²SCAN+rVV10 points of a first look at a cluster (first steps chosen on PET-OMat-S v1.0.0, corrected to them), in the DFT code, 6 runs (109 atoms): 198 to 323 s each on 8 vCPUs (AMD EPYC, AMD EPYC 9755, Intel Xeon).", "r²SCAN+rVV10 points that relax a cluster (first steps chosen on PET-OMat-S v1.0.0, corrected to them), in the DFT code, 2 runs (109 atoms): 540 to 568 s each on 8 vCPUs (AMD EPYC 9755).", "r²SCAN+rVV10 points that relax a cluster, with the search for lower states (first steps chosen on PET-OMat-S v1.0.0, corrected to them), in the DFT code, 2 runs (109 atoms): 6,200 to 6,826 s each on 32 vCPUs (Intel Xeon).", "r²SCAN+rVV10 points that relax a cluster, with the search for lower states, in the DFT code (109 atoms): 3,990 s on 32 vCPUs (AMD EPYC 9755).", "r²SCAN+rVV10 points that relax a cluster, with the search for lower states (first steps chosen on PET-MAD-S v1.6.0, corrected to them), in the DFT code (109 atoms): 2,624 s on 32 vCPUs (AMD EPYC 9755).", "RPBE points that relax a cluster, with the search for lower states (first steps chosen on PET-OMat-S v1.0.0, corrected to them), in the DFT code, 2 runs (109 atoms): 828 to 841 s each on 32 vCPUs (AMD EPYC, Intel Xeon).", "PBEsol points that relax a cluster, with the search for lower states (first steps chosen on PET-OMat-S v1.0.0, corrected to them), in the DFT code, 2 runs (109 atoms): 1,229 to 1,499 s each on 32 vCPUs (AMD EPYC, Intel Xeon).", "r²SCAN+rVV10 single points of a cluster lifted off its slab, with the search for lower states, in the DFT code, 2 runs (5 atoms): 440 to 3,450 s each on 8 vCPUs (Intel Xeon)."]}